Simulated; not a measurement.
{"series": "Ordered monolayers: R = biphenyl-4-yl; bare AlN(10-10); 2.59 molecules per nm²", "what_changes": "the head", "about": "These values are gathered from the members' own records, and the series may have further members that aren't given here. A pair of members is compared in the methods that have both. The methods disagree on it if two put it in opposite orders, each by more than any stated margin, and it's otherwise too close to tell if one is within that margin. Signs are counted likewise. A percentage is null where the mean size is within the margin. Agreement between methods doesn't show that they're right.", "quantities": [{"quantity": "the energy of the equation, per molecule, in eV", "methods_and_checks": ["Plane-wave PAW DFT in VASP 6.6.1, at 0 K with no vibrations. rev-vdW-DF2 relaxed the structures, and r²SCAN+rVV10, optB88-vdW and BEEF-vdW are single points on those. These calculations missed our marks against measured monolayers, as their changes of work function are off by 69 to 87%, mostly too negative, and their energies are unchecked. A second, harder search of 55 random layers found a packing over 0.1 eV lower for 3 of them, by up to 0.3 eV (16%). It moved their changes of work function, which depend strongly on the packing, by about 0.14 eV (12%) on average, and by up to 1.6 eV."], "members": [{"member": "R–COOH → RCOO* + H*", "rev-vdW-DF2": -5.1, "r²SCAN+rVV10": -5.44, "optB88-vdW": -5.49, "BEEF-vdW": -4.74}, {"member": "R–PO(OH)₂ → RPO₃H* + H*", "note": "Protons moved as it relaxed. In each cell the molecules have given 4 to the face, where by the equation they give 2. The values are of the relaxed structure.", "rev-vdW-DF2": -6.92, "r²SCAN+rVV10": -7.35, "optB88-vdW": -7.37, "BEEF-vdW": -6.59}, {"member": "R–SH → RS* + H*", "rev-vdW-DF2": -3.7, "r²SCAN+rVV10": -3.94, "optB88-vdW": -3.98, "BEEF-vdW": -3.2}], "agreement": {"margin": 0.1, "all methods": {"on_each_member's_sign": {"agree": 3, "disagree": 0}, "on_each_pair's_order": {"agree": 3, "disagree": 0}}, "r²SCAN+rVV10 against rev-vdW-DF2": {"on_each_member's_sign": {"agree": 3, "disagree": 0}, "on_each_pair's_order": {"agree": 3, "disagree": 0}, "mean_difference": -0.337, "mean_absolute_difference_as_percent_of_the_mean_size": 6.4, "mean_absolute_difference_in_changes_between_members_as_percent_of_their_mean_size": 5.9}, "optB88-vdW against rev-vdW-DF2": {"on_each_member's_sign": {"agree": 3, "disagree": 0}, "on_each_pair's_order": {"agree": 3, "disagree": 0}, "mean_difference": -0.373, "mean_absolute_difference_as_percent_of_the_mean_size": 7.1, "mean_absolute_difference_in_changes_between_members_as_percent_of_their_mean_size": 5.3}, "BEEF-vdW against rev-vdW-DF2": {"on_each_member's_sign": {"agree": 3, "disagree": 0}, "on_each_pair's_order": {"agree": 3, "disagree": 0}, "mean_difference": 0.397, "mean_absolute_difference_as_percent_of_the_mean_size": 7.6, "mean_absolute_difference_in_changes_between_members_as_percent_of_their_mean_size": 5.3}}}, {"quantity": "the change of work function, in eV", "methods_and_checks": ["Plane-wave PAW DFT in VASP 6.6.1, at 0 K with no vibrations. rev-vdW-DF2 relaxed the structures, and r²SCAN+rVV10, optB88-vdW and BEEF-vdW are single points on those. These calculations missed our marks against measured monolayers, as their changes of work function are off by 69 to 87%, mostly too negative, and their energies are unchecked. A second, harder search of 55 random layers found a packing over 0.1 eV lower for 3 of them, by up to 0.3 eV (16%). It moved their changes of work function, which depend strongly on the packing, by about 0.14 eV (12%) on average, and by up to 1.6 eV."], "members": [{"member": "R–COOH → RCOO* + H*", "rev-vdW-DF2": -1.47, "r²SCAN+rVV10": -1.48, "optB88-vdW": -1.48, "BEEF-vdW": -1.41}, {"member": "R–PO(OH)₂ → RPO₃H* + H*", "note": "Protons moved as it relaxed. In each cell the molecules have given 4 to the face, where by the equation they give 2. The values are of the relaxed structure.", "rev-vdW-DF2": 1.43, "r²SCAN+rVV10": 1.56, "optB88-vdW": 1.45, "BEEF-vdW": 1.6}, {"member": "R–SH → RS* + H*", "rev-vdW-DF2": -0.5, "r²SCAN+rVV10": -0.47, "optB88-vdW": -0.5, "BEEF-vdW": -0.41}], "agreement": {"margin": 0.3, "all methods": {"on_each_member's_sign": {"agree": 3, "disagree": 0}, "on_each_pair's_order": {"agree": 3, "disagree": 0}}, "r²SCAN+rVV10 against rev-vdW-DF2": {"on_each_member's_sign": {"agree": 3, "disagree": 0}, "on_each_pair's_order": {"agree": 3, "disagree": 0}, "mean_difference": 0.05, "mean_absolute_difference_as_percent_of_the_mean_size": 5.0, "mean_absolute_difference_in_changes_between_members_as_percent_of_their_mean_size": 4.8}, "optB88-vdW against rev-vdW-DF2": {"on_each_member's_sign": {"agree": 3, "disagree": 0}, "on_each_pair's_order": {"agree": 3, "disagree": 0}, "mean_difference": 0.00333, "mean_absolute_difference_as_percent_of_the_mean_size": 0.9, "mean_absolute_difference_in_changes_between_members_as_percent_of_their_mean_size": 1.0}, "BEEF-vdW against rev-vdW-DF2": {"on_each_member's_sign": {"agree": 3, "disagree": 0}, "on_each_pair's_order": {"agree": 3, "disagree": 0}, "mean_difference": 0.107, "mean_absolute_difference_as_percent_of_the_mean_size": 9.4, "mean_absolute_difference_in_changes_between_members_as_percent_of_their_mean_size": 3.8}}}]}